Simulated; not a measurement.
{"formula": "RhP3O9", "space_group": "P-1", "property": "orbital make-up of the electronic states", "method": {"name": "r²SCAN, with Löwdin's projections of the states", "program": "our DFT code", "known_error": "In our tests on 61 crystals, our DFT code and VASP agreed within 0.05 eV on a centre and 1 point on a share nine times in ten, but another choice of orbitals often changes a share by 10 to 60% of itself, and typically moves a centre by 0.1 eV, or by 0.3 for an early metal's d and 0.7 for a metal's p."}, "notes": ["Our DFT code projects the states on free atoms' orbitals, made orthogonal by Löwdin's method, and our own script averages over energy, so counts and shares are approximate.", "A shell's centre is the mean energy of the middle 80% of its filled states, over all its element's atoms, and its marks are the means around their 10% and 90% points. Its count includes its share of the bonds, so a formally empty shell has one too.", "Energies are from the valence-band top, and states are counted down to −12 eV. A shell may have gaps between its marks, so its centre is a mean and needn't be a level. Weight in a distant band can pull a mark far out, and the centre too.", "The shares of the highest filled and the lowest empty state are means over any states that are degenerate with them. Those within 0.3 eV can differ, since a flatter band nearby can outweigh that state.", "The rest of the states lies in shells that aren't named, such as most elements' outer s, or in no orbital, as between the atoms. Most metals' empty p shells aren't projected on, so their neighbours' counts and shares take in part of that weight.", "The remaining notes are on the crystal's structure and ground state.", "In our tests on compounds of Rh, Ir, Pd, Pt or Au with oxygen or a halogen, the gap in r²SCAN was typically 30 to 50% narrower than HSE06's, which may itself be too wide."], "caution": "Some of these results are doubtful; see the notes after them.", "structure": {"cell": {"a": 4.998, "b": 7.057, "c": 10.336, "alpha": 98.31, "beta": 92.12, "gamma": 92.09}, "sites": [["Rh", "1a", 0, 0, 0], ["Rh", "1g", 0, 0.5, 0.5], ["P", "2i", 0.2358, 0.3063, 0.2311], ["P", "2i", 0.4762, 0.047, 0.8203], ["P", "2i", 0.4998, 0.3377, 0.6419], ["O", "2i", 0.0843, 0.2941, 0.352], ["O", "2i", 0.0901, 0.2646, 0.1006], ["O", "2i", 0.186, 0.0776, 0.8435], ["O", "2i", 0.2034, 0.3573, 0.6262], ["O", "2i", 0.3296, 0.8811, 0.068], ["O", "2i", 0.337, 0.6582, 0.4763], ["O", "2i", 0.3807, 0.5115, 0.2372], ["O", "2i", 0.452, 0.8583, 0.3055], ["O", "2i", 0.4858, 0.1716, 0.2333]], "relaxed_in": "r²SCAN", "starting_structure": "a guess, made by putting other elements into another crystal's structure, and relaxing or resizing it with learned potentials"}, "values": {"filled_shells": {"Rh 4d": {"electrons_per_atom": 7.2, "centre_eV": -1.97, "lower_mark_eV": -6.8, "upper_mark_eV": -0.2}, "P 3p": {"electrons_per_atom": 1.0, "centre_eV": -7.07, "lower_mark_eV": -10.5, "upper_mark_eV": -3.2}, "O 2p": {"electrons_per_atom": 4.8, "centre_eV": -4.63, "lower_mark_eV": -8.2, "upper_mark_eV": -2.2}}, "shares_within_0.3_eV_of_the_valence_band_top_percent": {"Rh 4d": 66, "O 2p": 31, "P 3p": 1, "the rest": 2}, "shares_within_0.3_eV_of_the_conduction_band_bottom_percent": {"Rh 4d": 61, "O 2p": 24, "P 3p": 4, "the rest": 12}, "shares_of_the_highest_filled_state_percent": {"Rh 4d": 63, "O 2p": 34, "P 3p": 1, "the rest": 2}, "shares_of_the_lowest_empty_state_percent": {"Rh 4d": 60, "O 2p": 21, "P 3p": 7, "the rest": 13}}, "ground_state": {"method": "r²SCAN", "program": "our DFT code", "energy_above_hull_meV_per_atom": 0, "magnetic_order": "none"}, "notes_on_the_results": {"notes": ["What a shell has below the lowest energy that is counted, as in the 2s bands of N, O and F, is left out, so its count can be short. That limit may run through a band here, so the marks and centres of P 3p may depend on it."]}, "run_times": {"this_property": ["Our DFT code, r²SCAN single point with density of states (26 atoms, 60 k-points, 528-point k-mesh for the density of states): 60 s on 16 vCPUs (AMD EPYC)."]}}